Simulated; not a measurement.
{"formula": "AcCO", "space_group": "C2/m", "property": "effective masses", "method": {"name": "r²SCAN without spin–orbit coupling or phonons, as the bare bands' conductivity masses, averaged over each edge's carriers at 300 K", "program": "The DFT code and BoltzTraP2 26.3.1", "known_error": "In our tests against HSE06 with spin–orbit coupling, r²SCAN's mean masses were 8% off for the electrons of 12 semiconductors and 13% off for the holes of nine, which were mostly too light."}, "notes": ["A carrier's mass is the harmonic mean over directions.", "The distance to the next band is the least at one k-point, among the states within 0.1 eV of the edge.", "Spin–orbit coupling on its heavy atoms can change the masses markedly.", "Coordinates of k are in the reciprocal axes of the conventional cell.", "The remaining notes are on the crystal's structure and ground state.", "The gap in r²SCAN is typically 20 to 30% too narrow, by our tests."], "values": {"electron_mass_mₑ": 1.9, "electron_masses_by_direction_mₑ": {"along a": 0.73, "along b": 5.9, "normal to the ab plane": 20}, "electron_density_of_states_mass_mₑ": 6.1, "effective_density_of_conduction_states_at_300_K_per_cm3": 3.8e+20, "conduction_bottom_at": "zone-boundary point k = (0, 0, 0.5)", "distance_to_the_next_conduction_band_eV": 0.62, "hole_mass_mₑ": 1.8, "hole_masses_by_direction_mₑ": {"at 19° from [10−1]": 0.76, "at 21° from [101]": 6.2, "along b": 6.5}, "hole_density_of_states_mass_mₑ": 5.2, "effective_density_of_valence_states_at_300_K_per_cm3": 3e+20, "valence_top_at": "zone-boundary point k = (0, 0, 0.5)", "distance_to_the_next_valence_band_eV": 0.3}, "structure": {"cell": {"a": 7.339, "b": 4.167, "c": 7.582, "beta": 94.96}, "sites": [["Ac", "4i", 0.1828, 0, 0.2094], ["C", "4i", 0.4632, 0, 0.5714], ["O", "4i", 0.1542, 0, 0.8801]], "relaxed_in": "r²SCAN", "starting_structure": "a guess, made by putting other elements into another crystal's structure, and relaxing or resizing it with learned potentials"}, "ground_state": {"method": "r²SCAN", "program": "dft", "energy_above_hull_meV_per_atom": 0, "magnetic_order": "none"}, "run_times": {"this_property": ["r²SCAN single point with band energies, 6 runs (6 atoms, 96 k-points): from 8 s (bands at 1 k-point) to 19 s (bands at 320 k-points) on 4 vCPUs, summing to 92 s.", "BoltzTraP2, band interpolation and Boltzmann transport (6 atoms, 4 bands, 658 irreducible k-points): 11 s on 4 vCPUs (Intel Xeon).", "Together these used 6.9 vCPU-minutes."]}}